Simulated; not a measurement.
{"material": "F-43m ScPdSb(110) on P2₁2₁2₁ Ag₂SiO₃(011)", "family": "junctions of semiconductors and insulators", "design": {"substrate": "Ag2SiO3", "film": "ScPdSb", "fit": 1}, "method": "One abrupt interface between two stoichiometric slabs in vacuum, at 0 K, with the film strained to the substrate. Indices are on the axes of each space group's standard setting. Each crystal was relaxed beforehand in r²SCAN+rVV10 in VASP. The learned potential PET-MAD ranked its faces and endings, and with D3 chose the arrangement, and but for magnetic metals and some other magnets set the film's thinning and inner displacements and each slab's far face, which DFT holds as they are. r²SCAN+rVV10 in our DFT code (PAW, 480 eV, dipole correction) relaxed up to 6 Å on each side of the interface, and the same atoms of each slab alone, for up to three pairs of endings. The values are those of the pair with the highest work of separation less the cost of its two cuts, which is the potential's less what the bare slabs gain in DFT. Band edges are those of the unstrained bulk crystals in HSE06, plus any spin–orbit shift from r²SCAN in VASP, lined up by the atoms' potentials in each slab's middle, and followed to the interface along any field there.", "check_against_measurements": {"summary": "The valence offsets were compared with published measurements on 103 pairs, whatever face was measured, and the conduction offsets on 40, many of them derived from measured gaps. They were 0.91 and 0.93 eV off (root mean square). Half of the valence offsets were within 0.38 eV, but 19 missed by over 1 eV, and the worst by 3.9 eV. Sorted afterwards, those with a face that is said to be made neutral by a partly filled plane, or with a warning of a field, did no better than predicting no change, and those with a gap of over 6 eV were about 1.2 eV off. The work and the dipole are unchecked. About a fifth of the library was added after this comparison: most of its magnets, ordered alloys and semimetals, every crystal of over 24 atoms, and those with Pr, Nd or a noble gas.", "properties": {"valence offset": {"bar": "missed, with a mean error in a change of 0.92 eV, against a bar of 0.35 and 1.76 for predicting no change", "least_change_taken_as_resolved": "0.95 eV"}, "conduction offset": {"bar": "missed, with a mean error in a change of 0.70 eV, against a bar of 0.35 and 1.42 for predicting no change", "least_change_taken_as_resolved": "0.95 eV"}}}, "known_limit": "Our DFT code often warns that a k-mesh, which is shifted off Γ, lacks the crystal's symmetry. For 107 bulk crystals with that warning, the HSE06 gaps were within 0.1 eV of VASP's. Its effect on the slabs is untested.", "warnings": ["Nothing tests how far the two crystals would react in time, or whether this interface could be grown. Other faces, endings or oxygen contents can give very different values."], "caution": "Some of these results are doubtful; see the notes after them.", "substrate": {"formula": "Ag2SiO3", "space_group": "P2_12_12_1", "lattice_lengths_A": [4.551, 6.998, 9.953], "face": "(011)", "cells_in_the_ending": 1, "outer_planes_before_relaxing": "Ag, Ag at 0.4 Å, O₂ at 1.4 Å, AgO at 1.7 Å (the cut goes through a plane of Ag₂, and leaves it partly filled, with Ag)", "on_the_relaxed_bare_face": "each element's outermost atom lies at a depth of 0.0 Å for Ag, 0.7 Å for O and 1.7 Å for Si", "hse06_gap_eV": 2.02, "r2scan_rvv10_gap_without_spin_orbit_coupling_eV": 0.99, "spin_orbit_coupling_included": true, "bare_ionisation_energy_eV": 5.49, "bare_electron_affinity_eV": 3.47}, "film": {"formula": "ScPdSb", "space_group": "F-43m", "lattice_lengths_A": [6.328, 6.328, 6.328], "face": "(110)", "cells_in_the_ending": 1, "outer_planes_before_relaxing": "ScPdSb, ScPdSb at 2.2 Å", "on_the_relaxed_bare_face": "each element's outermost atom lies at a depth of 0.0 Å for Sb, 0.3 Å for Pd and 0.3 Å for Sc", "note": "The lattice lengths are the unstrained crystal's, and the bare levels the strained film's.", "hse06_gap_eV": 0.4, "r2scan_rvv10_gap_without_spin_orbit_coupling_eV": 0.33, "spin_orbit_coupling_included": true, "bare_ionisation_energy_eV": 4.04, "bare_electron_affinity_eV": 3.64}, "fit": "2 cells of ScPdSb(110) on 1 of Ag₂SiO₃(011), with [1-10] along [100], in 55.4 Å² and 156 atoms; the film is strained by +1.7% and −3.9% in the plane and +1.4% along its normal", "values": {"valence_offset_eV": 1.98, "conduction_offset_eV": 0.36, "work_of_separation_J_per_m2": 2.21, "shortest_distance_across_A": 1.95, "interface_dipole_eV": 0.53, "alignment": "staggered (type II), with the lower conduction edge in Ag₂SiO₃ and the higher valence edge in ScPdSb"}, "standard_errors": {"valence_offset_eV": 0.2, "conduction_offset_eV": 0.2, "interface_dipole_eV": 0.2}, "definitions": {"valence_offset_eV": "The film's valence edge less the substrate's.", "conduction_offset_eV": "The film's conduction edge less the substrate's.", "work_of_separation_J_per_m2": "The energy to part the interface into two relaxed slabs, with the film still strained.", "shortest_distance_across_A": "The shortest distance between an atom of the substrate and one of the film.", "interface_dipole_eV": "How far joining raises the film's levels against the substrate's, from where a common vacuum level puts them.", "standard_errors": "Rough allowances for tied endings, a field in a slab, charge in r²SCAN's bands or a semimetal's gap on the k-mesh. They aren't statistical, and leave out the method's own error."}, "search": ["the learned potential PET-MAD, with D3's dispersion, relaxed 48 placings of 3 pairs of endings, and has a work of separation of 2.28 J/m² for this one", "Ag₂SiO₃ ends, before relaxing and in one cell of its face, in Ag, Ag at 0.4 Å, O₂ at 1.4 Å, AgO at 1.7 Å (the cut goes through a plane of Ag₂, and leaves it partly filled, with Ag)", "ScPdSb ends, before relaxing and in one cell of its face, in ScPdSb, ScPdSb at 2.2 Å"], "other_endings": ["in the same DFT with Ag₂SiO₃ ending in Ag, Ag at 0.4 Å, O₂ at 1.0 Å, AgO at 1.3 Å (the cut goes through a plane of Ag₂, and leaves it partly filled, with Ag), which ranks 0.09 J/m² behind: valence offset +1.89 eV, conduction offset +0.27 eV, dipole −0.28 eV and work of separation 2.11 J/m², with a bare ionisation energy of 6.21 eV for Ag₂SiO₃ and Sc–O nearest across (its joined cell's furthest atom, of O, moved 1.28 Å; less sure, for charge in r²SCAN's own bands and a rearranged joined cell)", "in the same DFT with Ag₂SiO₃ ending in another arrangement of the same planes, which ranks 0.19 J/m² behind: valence offset +1.97 eV, conduction offset +0.35 eV, dipole +0.14 eV and work of separation 2.04 J/m², with a bare ionisation energy of 5.86 eV for Ag₂SiO₃ and Sc–O nearest across (its joined cell's furthest atom, of Ag, moved 1.74 Å; less sure, for a field in a slab, charge in r²SCAN's own bands and a rearranged joined cell)"], "bonding": "shortest distance across 1.95 Å (Sc–O, the film's atom first); contacts within 1.17 times their covalent radii and 0.7 Å of both atoms' shortest: Sc–O 3.6 per nm² at 1.95–2.01 Å, Sb–Ag 7.2 per nm² at 2.76–2.85 Å, Pd–Ag 5.4 per nm² at 2.79–2.88 Å", "structure": {"cell_A": [[4.551, 0.0, 0.0], [0.0, 12.166, 0.0], [0.0, 0.0, 60.48]], "symbols": "Ag Ag O O O Ag Si Ag O O Si O O Si O O Ag Si Ag O O O Ag Ag Ag Ag O O O Ag Si Ag O O Si O O Si O O Ag Si Ag O O O Ag Ag Ag Ag O O O Ag Si Ag O O Si O O Si O O Ag Si Ag O O O Ag Ag Ag Ag O O O Ag Si Ag O O Si O O Si O O Ag Si Ag O O O Ag Ag Sc Pd Sb Sc Pd Sb Sc Pd Sb Sc Pd Sb Sc Pd Sb Sc Pd Sb Sc Pd Sb Sc Pd Sb Sc Pd Sb Sc Pd Sb Sc Pd Sb Sc Pd Sb Sc Pd Sb Sc Pd Sb Sc Pd Sb Sc Pd Sb Sc Pd Sb Sc Pd Sb Sc Pd Sb Sc Pd Sb", "substrate_atoms": 96, "positions_from_the_learned_potential_A": [[2.48, 10.63, 7.92], [2.22, 6.23, 8.13], [4.11, 11.94, 8.56], [0.82, 9.61, 8.86], [0.06, 6.27, 8.59], [2.73, 1.31, 9.17], [0.18, 10.89, 9.62], [2.15, 8.26, 9.96], [1.33, 2.66, 10.03], [3.14, 4.56, 9.84], [4.23, 5.77, 10.07], [1.31, 11.64, 10.56], [3.6, 10.33, 10.69], [1.99, 3.91, 10.8], [0.88, 5.13, 10.98], [3.56, 6.94, 11.01], [4.42, 1.72, 11.37], [2.43, 11.06, 11.61], [0.34, 8.42, 12.07], [2.57, 3.52, 12.25], [3.13, 0.15, 12.37], [1.78, 9.99, 12.6], [2.33, 6.51, 12.9], [1.83, 1.54, 13.43], [4.1, 4.4, 13.43], [0.1, 11.48, 13.81], [4.14, 8.02, 14.28], [0.93, 5.72, 14.53], [0.41, 2.53, 14.7], [2.72, 9.54, 14.78], [0.23, 6.97, 15.31], [2.18, 4.15, 15.59], [1.35, 11.02, 15.64], [3.18, 0.79, 15.65], [4.32, 1.92, 16.03], [1.38, 7.71, 16.24], [3.65, 6.38, 16.35], [2.04, 0.0, 16.56], [0.9, 1.13, 16.94], [3.62, 3.07, 16.95], [4.45, 9.94, 17.0], [2.51, 7.12, 17.28], [0.45, 4.55, 17.81], [2.69, 11.56, 17.89], [3.2, 8.37, 18.06], [1.86, 6.07, 18.31], [2.37, 2.6, 18.78], [1.83, 9.69, 19.16], [4.1, 0.38, 19.16], [0.1, 7.46, 19.53], [4.14, 3.99, 20.0], [0.93, 1.69, 20.26], [0.41, 10.67, 20.42], [2.72, 5.52, 20.5], [0.23, 2.94, 21.03], [2.18, 0.12, 21.31], [1.35, 6.99, 21.37], [3.18, 8.93, 21.37], [4.32, 10.06, 21.75], [1.38, 3.68, 21.96], [3.65, 2.35, 22.08], [2.04, 8.15, 22.28], [0.9, 9.27, 22.66], [3.62, 11.21, 22.67], [4.45, 5.91, 22.73], [2.51, 3.09, 23.01], [0.45, 0.52, 23.54], [2.69, 7.54, 23.62], [3.2, 4.35, 23.78], [1.86, 2.04, 24.03], [2.37, 10.75, 24.5], [1.83, 5.66, 24.88], [4.1, 8.52, 24.88], [0.13, 3.49, 25.38], [4.02, 0.07, 25.73], [0.85, 9.9, 25.95], [0.38, 6.6, 26.09], [2.63, 1.7, 26.28], [0.15, 11.16, 26.7], [2.11, 8.4, 27.0], [1.38, 3.21, 27.44], [3.16, 5.04, 27.32], [4.28, 6.23, 27.5], [1.3, 11.88, 27.62], [3.6, 10.55, 27.77], [2.0, 4.43, 28.3], [0.86, 5.59, 28.54], [3.6, 7.47, 28.29], [4.47, 2.07, 28.44], [2.51, 11.45, 28.63], [0.32, 8.93, 29.35], [2.55, 4.08, 29.78], [3.16, 0.61, 29.2], [1.96, 10.48, 29.82], [4.51, 6.38, 30.64], [0.14, 0.19, 30.81], [4.54, 1.03, 52.26], [2.27, 11.65, 52.29], [4.54, 10.12, 52.56], [2.27, 10.23, 50.16], [4.54, 2.63, 50.1], [2.26, 1.12, 50.14], [4.54, 1.12, 47.86], [2.26, 11.76, 47.86], [4.54, 10.25, 47.86], [2.26, 10.24, 45.59], [4.54, 2.64, 45.59], [2.26, 1.12, 45.6], [4.54, 1.12, 43.33], [2.26, 11.76, 43.33], [4.54, 10.25, 43.33], [2.26, 10.24, 41.06], [4.54, 2.64, 41.06], [2.26, 1.12, 41.06], [4.54, 1.12, 38.79], [2.26, 11.76, 38.79], [4.54, 10.25, 38.79], [2.27, 10.23, 36.54], [4.54, 2.67, 36.51], [2.26, 1.14, 36.56], [4.55, 1.14, 34.3], [2.26, 11.77, 34.35], [4.54, 10.29, 34.29], [2.23, 10.3, 31.81], [0.04, 2.68, 32.08], [2.3, 1.14, 32.16], [4.54, 7.12, 52.26], [2.27, 5.57, 52.29], [4.54, 4.03, 52.56], [2.27, 4.14, 50.16], [4.54, 8.72, 50.1], [2.26, 7.2, 50.14], [4.54, 7.2, 47.86], [2.26, 5.68, 47.86], [4.54, 4.16, 47.86], [2.26, 4.16, 45.59], [4.54, 8.72, 45.59], [2.26, 7.2, 45.6], [4.54, 7.2, 43.33], [2.26, 5.68, 43.33], [4.54, 4.16, 43.33], [2.26, 4.16, 41.06], [4.54, 8.72, 41.06], [2.26, 7.2, 41.06], [4.54, 7.2, 38.79], [2.26, 5.68, 38.79], [4.54, 4.16, 38.79], [2.27, 4.17, 36.5], [4.54, 8.72, 36.53], [2.26, 7.2, 36.54], [4.54, 7.21, 34.27], [2.27, 5.7, 34.27], [4.55, 4.22, 34.23], [2.33, 4.18, 31.71], [4.51, 8.8, 32.1], [2.25, 7.22, 32.02]], "relaxed_positions_A": [[2.48, 10.63, 7.92], [2.22, 6.23, 8.13], [4.11, 11.94, 8.56], [0.82, 9.61, 8.86], [0.06, 6.27, 8.59], [2.73, 1.31, 9.17], [0.18, 10.89, 9.62], [2.15, 8.26, 9.96], [1.33, 2.66, 10.03], [3.14, 4.56, 9.84], [4.23, 5.77, 10.07], [1.31, 11.64, 10.56], [3.6, 10.33, 10.69], [1.99, 3.91, 10.8], [0.88, 5.13, 10.98], [3.56, 6.94, 11.01], [4.42, 1.72, 11.37], [2.43, 11.06, 11.61], [0.34, 8.42, 12.07], [2.57, 3.52, 12.25], [3.13, 0.15, 12.37], [1.78, 9.99, 12.6], [2.33, 6.51, 12.9], [1.83, 1.54, 13.43], [4.1, 4.4, 13.43], [0.1, 11.48, 13.81], [4.14, 8.02, 14.28], [0.93, 5.72, 14.53], [0.41, 2.53, 14.7], [2.72, 9.54, 14.78], [0.23, 6.97, 15.31], [2.18, 4.15, 15.59], [1.35, 11.02, 15.64], [3.18, 0.79, 15.65], [4.32, 1.92, 16.03], [1.38, 7.71, 16.24], [3.65, 6.38, 16.35], [2.04, 0.0, 16.56], [0.9, 1.13, 16.94], [3.62, 3.07, 16.95], [4.45, 9.94, 17.0], [2.51, 7.12, 17.28], [0.45, 4.55, 17.81], [2.69, 11.56, 17.89], [3.2, 8.37, 18.06], [1.86, 6.07, 18.31], [2.37, 2.6, 18.78], [1.83, 9.69, 19.16], [4.1, 0.38, 19.16], [0.1, 7.46, 19.53], [4.14, 3.99, 20.0], [0.93, 1.69, 20.26], [0.41, 10.67, 20.42], [2.72, 5.52, 20.5], [0.23, 2.94, 21.03], [2.18, 0.12, 21.31], [1.35, 6.99, 21.37], [3.18, 8.93, 21.37], [4.32, 10.06, 21.75], [1.38, 3.68, 21.96], [3.65, 2.35, 22.08], [2.04, 8.15, 22.28], [0.9, 9.27, 22.66], [3.62, 11.21, 22.67], [4.45, 5.91, 22.73], [2.51, 3.09, 23.01], [0.45, 0.52, 23.54], [2.69, 7.54, 23.62], [3.2, 4.35, 23.78], [1.86, 2.04, 24.03], [2.37, 10.75, 24.5], [1.83, 5.66, 24.88], [4.1, 8.52, 24.88], [0.13, 3.49, 25.38], [4.03, 0.05, 25.7], [0.86, 9.9, 25.94], [0.38, 6.63, 26.07], [2.66, 1.69, 26.29], [0.15, 11.16, 26.68], [2.12, 8.4, 27.0], [1.38, 3.21, 27.41], [3.17, 5.05, 27.29], [4.29, 6.24, 27.48], [1.29, 11.87, 27.63], [3.59, 10.55, 27.74], [2.01, 4.43, 28.27], [0.86, 5.59, 28.5], [3.63, 7.49, 28.27], [4.5, 2.05, 28.44], [2.52, 11.45, 28.62], [0.41, 8.91, 29.31], [2.54, 4.07, 29.74], [3.19, 0.61, 29.17], [2.0, 10.47, 29.82], [4.5, 6.32, 30.66], [0.04, 0.07, 30.92], [4.53, 1.06, 52.23], [2.26, 11.68, 52.26], [4.53, 10.15, 52.54], [2.26, 10.26, 50.13], [4.53, 2.66, 50.07], [2.25, 1.15, 50.11], [4.53, 1.15, 47.83], [2.25, 11.79, 47.83], [4.53, 10.27, 47.84], [2.25, 10.27, 45.57], [4.53, 2.67, 45.57], [2.25, 1.15, 45.57], [4.53, 1.15, 43.3], [2.25, 11.79, 43.3], [4.53, 10.27, 43.3], [2.25, 10.27, 41.03], [4.53, 2.67, 41.03], [2.25, 1.15, 41.03], [4.53, 1.15, 38.76], [2.25, 11.79, 38.76], [4.53, 10.27, 38.76], [2.25, 10.25, 36.52], [4.53, 2.69, 36.48], [2.25, 1.16, 36.53], [4.52, 1.16, 34.25], [2.24, 11.77, 34.35], [4.52, 10.32, 34.25], [2.21, 10.31, 31.81], [0.0, 2.7, 32.03], [2.26, 1.16, 32.14], [4.53, 7.15, 52.23], [2.26, 5.6, 52.26], [4.53, 4.06, 52.54], [2.26, 4.17, 50.13], [4.53, 8.75, 50.07], [2.25, 7.23, 50.11], [4.53, 7.23, 47.83], [2.25, 5.71, 47.83], [4.53, 4.19, 47.84], [2.25, 4.19, 45.57], [4.53, 8.75, 45.57], [2.25, 7.23, 45.57], [4.53, 7.23, 43.3], [2.25, 5.71, 43.3], [4.53, 4.19, 43.3], [2.25, 4.19, 41.03], [4.53, 8.75, 41.03], [2.25, 7.23, 41.03], [4.53, 7.23, 38.76], [2.25, 5.71, 38.76], [4.53, 4.19, 38.76], [2.25, 4.19, 36.47], [4.53, 8.74, 36.49], [2.25, 7.22, 36.5], [4.53, 7.24, 34.21], [2.26, 5.71, 34.26], [4.53, 4.23, 34.18], [2.31, 4.2, 31.68], [4.49, 8.84, 32.06], [2.23, 7.22, 31.97]], "largest_force_eV_per_A": 0.023}, "notes_on_the_results": {"warnings": ["Ag₂SiO₃'s bare levels, and so the dipole, are those of its partly filled plane, and may be far from a real surface's. So may the line-up, where the crystals hardly bond.", "In r²SCAN's narrower gaps the two crystals' bands overlap, so charge that passes between them may make the offsets too small.", "The joined cell has rearranged, moving an atom of Ag in Ag₂SiO₃ by 1.9 Å, and another search could end elsewhere."]}, "run_times": ["structure search with the learned potential PET-MAD and D3 (156 atoms): 705 s on 16 vCPUs (AMD EPYC).", "r²SCAN+rVV10 potentials and edges of a bulk crystal in our DFT code, 2 runs (3 to 24 atoms): 10 to 16 s each on 16 vCPUs (AMD EPYC, Intel Xeon).", "HSE06 band edges of a bulk crystal in our DFT code (24 atoms): 9 s on 60 vCPUs (AMD EPYC).", "HSE06 band edges of a bulk crystal in our DFT code (3 atoms): 9 s on 16 vCPUs (AMD EPYC).", "r²SCAN+rVV10 relaxation of a slab in our DFT code, 7 runs (60 to 156 atoms): 73 to 632 s each on 16 vCPUs (AMD EPYC, Intel Xeon).", "r²SCAN+rVV10 single point of a slab in our DFT code, 7 runs (60 to 156 atoms): 54 to 619 s each on 16 vCPUs (AMD EPYC, Intel Xeon)."]}